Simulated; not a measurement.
{"material": "Im-3m Ta(110) on C2/c Nb₂O₅(001)", "family": "metals on semiconductors and insulators", "design": {"substrate": "Nb2O5", "film": "Ta", "fit": 1}, "method": "One abrupt interface between two stoichiometric slabs in vacuum, at 0 K, with the film strained to the substrate. Indices are on the axes of each space group's standard setting. Each crystal was relaxed beforehand in r²SCAN+rVV10 in VASP. The learned potential PET-MAD ranked its faces and endings, and with D3 chose the arrangement, and but for magnetic metals and some other magnets set the film's thinning and inner displacements and each slab's far face, which DFT holds as they are. r²SCAN+rVV10 in our DFT code (PAW, 480 eV, dipole correction) relaxed up to 6 Å on each side of the interface, and the same atoms of each slab alone, for up to three pairs of endings. The values are those of the pair with the highest work of separation less the cost of its two cuts, which is the potential's less what the bare slabs gain in DFT. Band edges are those of the unstrained bulk crystals in HSE06, plus any spin–orbit shift from r²SCAN in VASP, lined up by the atoms' potentials in each slab's middle, and followed to the interface along any field there.", "check_against_measurements": {"summary": "The barriers were compared with published measurements on 249 pairs, whatever face was measured and with a pair's two barriers related by its measured gap, and were 0.45 eV off for electrons and 0.53 for holes (root mean square), with the largest misses on wide gaps. Their differences between two substrates under one metal beat predicting none, though for electrons only narrowly without the gaps of over 5 eV, but those between two metals on one substrate didn't: they were 0.44 eV off against 0.38, though 70% of those measured at 0.2 eV or more had the right sign. The works were compared with those of 62 pairs, mostly from liquid drops on ceramics or glass and then raised by 28% (the median by which the solid metals' calculated surface energies exceed their liquids' measured surface tensions), and were 0.76 J/m² too high on average, most of all on nitrides, SiC and diamond, and their differences were worse than predicting none (1.04 against 0.54 J/m²). The dipole is unchecked. Where two metals' barriers were calculated to differ by 0.65 eV or more, the measured difference was typically a third of that, so a ranking of metals is the calculation's, and may not hold in real contacts. The 25 electron barriers that were calculated at 0.6 eV or less, with 1.5 eV or more for holes, were 0.5 eV too low on average. About a fifth of the library was added after this comparison: most of its magnets, ordered alloys and semimetals, every crystal of over 24 atoms, and those with Pr, Nd or a noble gas. Eleven electron barriers with those metals, seven of them Cr's, were then 0.77 eV off, or 0.43 without Cr on BN, which was 2.2 eV too low. Three more were stopped unfinished.", "properties": {"electron barrier": {"bar": "missed, with an error in a change of substrate of 0.63 eV, against a bar of 0.40 and 1.31 for predicting no change", "least_change_taken_as_resolved": "0.65 eV"}, "hole barrier": {"bar": "missed, with an error in a change of substrate of 0.80 eV, against a bar of 0.40 and 1.71 for predicting no change", "least_change_taken_as_resolved": "0.8 eV"}}, "failed": {"a barrier's change between two metals on one substrate": "an error of 0.44 eV, against a bar of 0.40 and 0.38 for predicting no change", "work of separation": "an error in a change of 1.04 J/m², against a bar of 0.45 and 0.54 for predicting no change"}}, "known_limit": "Against measurements of liquid metals on crystals with a gap, this method's works of separation did worse than predicting no change. They are those of ideal, clean faces, and can be many times the measured ones, above all on diamond, SiC and nitrides. Our DFT code often warns that a k-mesh, which is shifted off Γ, lacks the crystal's symmetry. For 107 bulk crystals with that warning, the HSE06 gaps were within 0.1 eV of VASP's. Its effect on the slabs is untested.", "warnings": ["Nothing tests how far the two crystals would react in time, or whether this interface could be grown. Other faces, endings or oxygen contents can give very different values."], "substrate": {"formula": "Nb2O5", "space_group": "C2/c", "lattice_lengths_A": [12.77, 4.868, 5.545], "face": "(001)", "cells_in_the_ending": 1, "outer_planes_before_relaxing": "O, O at 0.9 Å, Nb₂O at 1.5 Å, O at 2.2 Å", "on_the_relaxed_bare_face": "each element's outermost atom lies at a depth of 0.0 Å for O and 1.4 Å for Nb", "hse06_gap_eV": 4.11, "r2scan_rvv10_gap_without_spin_orbit_coupling_eV": 3.09, "spin_orbit_coupling_included": true, "bare_ionisation_energy_eV": 8.95, "bare_electron_affinity_eV": 4.84}, "film": {"formula": "Ta", "space_group": "Im-3m", "lattice_lengths_A": [3.294, 3.294, 3.294], "face": "(110)", "cells_in_the_ending": 1, "outer_planes_before_relaxing": "Ta, Ta at 2.3 Å", "note": "The lattice lengths are the unstrained crystal's, and the bare levels the strained film's.", "bare_work_function_eV": 4.94}, "fit": "8 cells of Ta(110) on 2 of Nb₂O₅(001), with [001] along [1-10], in 62.2 Å² and 138 atoms; the film is strained by +3.7% and −2.4% in the plane and −0.9% along its normal", "values": {"electron_barrier_eV": 0.55, "hole_barrier_eV": 3.56, "work_of_separation_J_per_m2": 2.62, "shortest_distance_across_A": 2.06, "interface_dipole_eV": -0.45}, "standard_errors": {}, "definitions": {"electron_barrier_eV": "The substrate's conduction edge less the Fermi level.", "hole_barrier_eV": "The Fermi level less the substrate's valence edge.", "work_of_separation_J_per_m2": "The energy to part the interface into two relaxed slabs, with the film still strained.", "shortest_distance_across_A": "The shortest distance between an atom of the substrate and one of the film.", "interface_dipole_eV": "How far joining raises the film's levels against the substrate's, from where a common vacuum level puts them."}, "search": ["the learned potential PET-MAD, with D3's dispersion, relaxed 32 placings, and has a work of separation of 2.73 J/m² for this one", "Nb₂O₅ ends, before relaxing and in one cell of its face, in O, O at 0.9 Å, Nb₂O at 1.5 Å, O at 2.2 Å"], "other_endings": [], "bonding": "shortest distance across 2.06 Å (Ta–O, the film's atom first); contacts within 1.17 times their covalent radii and 0.7 Å of both atoms' shortest: Ta–O 20.9 per nm² at 2.06–2.40 Å, Ta–Nb 3.2 per nm² at 2.71–2.88 Å", "structure": {"cell_A": [[2.434, 6.385, 0.0], [-7.302, 6.385, 0.0], [0.0, 0.0, 43.2]], "symbols": "O O Nb O Nb O O O O Nb O Nb O O O O Nb O Nb O O O O Nb O Nb O O O O Nb O Nb O O O O Nb O Nb O O O O Nb O Nb O O O O Nb O Nb O O O O Nb O Nb O O O O Nb O Nb O O O O Nb O Nb O O O O Nb O Nb O O O O Nb O Nb O O O O Nb O Nb O O Ta Ta Ta Ta Ta Ta Ta Ta Ta Ta Ta Ta Ta Ta Ta Ta Ta Ta Ta Ta Ta Ta Ta Ta Ta Ta Ta Ta Ta Ta Ta Ta Ta Ta Ta Ta Ta Ta Ta Ta", "substrate_atoms": 98, "positions_from_the_learned_potential_A": [[-2.63, 6.71, 6.91], [-5.02, 7.81, 7.86], [-3.57, 6.46, 8.31], [0.84, 4.54, 8.06], [-6.08, 9.13, 8.65], [-0.36, 1.91, 9.21], [-2.13, 5.8, 9.62], [-5.17, 9.39, 10.15], [-4.55, 6.79, 10.56], [-1.18, 5.74, 11.18], [-0.5, 3.96, 11.15], [-3.62, 8.52, 11.24], [0.35, 1.17, 11.87], [-5.15, 11.44, 12.38], [-4.59, 8.55, 12.74], [-0.35, 6.04, 13.25], [1.18, 5.02, 13.9], [0.49, 3.24, 13.9], [-6.13, 7.84, 13.91], [-2.79, 6.82, 14.55], [-4.59, 10.7, 15.06], [-5.14, 7.83, 15.42], [0.35, 5.32, 15.93], [-1.18, 4.3, 16.58], [-0.49, 2.52, 16.58], [-3.61, 7.12, 16.58], [-2.08, 6.1, 17.23], [-5.14, 9.98, 17.74], [-4.59, 7.11, 18.09], [-0.35, 4.6, 18.6], [1.18, 3.58, 19.25], [0.49, 1.8, 19.26], [-6.13, 6.4, 19.26], [-5.22, 11.77, 19.91], [-4.63, 9.26, 20.45], [-5.15, 6.42, 20.8], [0.34, 3.88, 21.34], [-3.62, 9.29, 21.92], [-2.88, 7.5, 21.96], [1.32, 5.68, 21.9], [-4.52, 11.06, 22.75], [-4.98, 8.44, 23.26], [0.26, 5.76, 23.4], [-0.27, 3.25, 23.96], [-6.09, 8.73, 24.65], [-6.52, 6.94, 25.44], [-1.22, 5.07, 24.45], [-5.02, 10.25, 25.42], [0.06, 5.68, 26.01], [-0.2, 0.32, 6.91], [-0.16, 7.81, 7.86], [1.3, 6.46, 8.31], [-4.03, 4.54, 8.06], [-1.21, 9.13, 8.65], [-2.79, 8.3, 9.21], [-4.56, 12.18, 9.62], [-2.74, 3.0, 10.15], [0.32, 6.79, 10.56], [-6.05, 5.74, 11.18], [-2.93, 10.35, 11.15], [-1.18, 2.14, 11.24], [-2.08, 7.55, 11.87], [-2.71, 5.05, 12.38], [-2.16, 2.17, 12.74], [-5.22, 6.04, 13.25], [-3.69, 5.02, 13.9], [-1.95, 9.63, 13.9], [-1.26, 7.84, 13.91], [-0.35, 0.44, 14.55], [-2.16, 4.31, 15.06], [-0.28, 7.83, 15.42], [-4.52, 5.32, 15.93], [-3.61, 10.69, 16.58], [-2.92, 8.91, 16.58], [1.26, 7.12, 16.58], [-6.95, 6.1, 17.23], [-2.71, 3.59, 17.74], [0.28, 7.11, 18.09], [-5.22, 4.6, 18.6], [-3.69, 3.58, 19.25], [-1.95, 8.19, 19.26], [-1.26, 6.4, 19.26], [-2.79, 5.38, 19.91], [-2.18, 2.86, 20.47], [-0.26, 6.39, 20.78], [-2.11, 10.29, 21.3], [-1.19, 2.84, 21.95], [-0.42, 1.07, 22.01], [-3.62, 5.76, 21.87], [-2.13, 4.66, 22.67], [-0.11, 8.49, 23.26], [-4.59, 5.75, 23.42], [-2.76, 9.58, 23.86], [-1.32, 8.64, 24.63], [-2.07, 6.82, 24.86], [-3.35, 11.3, 24.75], [-2.44, 3.68, 25.45], [-4.16, 5.46, 25.93], [-0.01, 7.51, 36.29], [-0.62, 5.91, 34.12], [-0.01, 7.51, 31.77], [-0.65, 5.92, 29.48], [-0.04, 7.35, 27.28], [1.51, 5.11, 36.29], [0.9, 3.52, 34.12], [1.51, 5.12, 31.77], [0.9, 3.52, 29.46], [1.58, 4.98, 27.18], [-4.27, 9.1, 36.29], [-4.88, 7.51, 34.12], [-4.27, 9.11, 31.77], [-4.86, 7.54, 29.48], [-4.21, 9.15, 27.13], [-2.75, 6.71, 36.29], [-3.36, 5.11, 34.12], [-2.75, 6.71, 31.77], [-3.35, 5.13, 29.43], [-2.82, 6.76, 26.91], [-1.23, 4.32, 36.29], [-1.84, 2.72, 34.12], [-1.23, 4.32, 31.77], [-1.87, 2.72, 29.46], [-1.19, 4.23, 27.12], [0.29, 1.92, 36.29], [-0.32, 0.33, 34.12], [0.29, 1.92, 31.77], [-0.34, 0.3, 29.49], [0.21, 1.82, 27.31], [-5.49, 5.91, 36.29], [-3.66, 10.7, 34.12], [-5.49, 5.91, 31.77], [-3.65, 10.68, 29.47], [-5.56, 6.04, 27.31], [-3.97, 3.52, 36.29], [-2.14, 8.31, 34.12], [-3.97, 3.52, 31.77], [-2.14, 8.3, 29.41], [-3.94, 3.66, 27.08]], "relaxed_positions_A": [[-2.63, 6.71, 6.91], [-5.02, 7.81, 7.86], [-3.57, 6.46, 8.31], [0.84, 4.54, 8.06], [-6.08, 9.13, 8.65], [-0.36, 1.91, 9.21], [-2.13, 5.8, 9.62], [-5.17, 9.39, 10.15], [-4.55, 6.79, 10.56], [-1.18, 5.74, 11.18], [-0.5, 3.96, 11.15], [-3.62, 8.52, 11.24], [0.35, 1.17, 11.87], [-5.15, 11.44, 12.38], [-4.59, 8.55, 12.74], [-0.35, 6.04, 13.25], [1.18, 5.02, 13.9], [0.49, 3.24, 13.9], [-6.13, 7.84, 13.91], [-2.79, 6.82, 14.55], [-4.59, 10.7, 15.06], [-5.14, 7.83, 15.42], [0.35, 5.32, 15.93], [-1.18, 4.3, 16.58], [-0.49, 2.52, 16.58], [-3.61, 7.12, 16.58], [-2.08, 6.1, 17.23], [-5.14, 9.98, 17.74], [-4.59, 7.11, 18.09], [-0.35, 4.6, 18.6], [1.18, 3.58, 19.25], [0.49, 1.8, 19.26], [-6.13, 6.4, 19.26], [-5.22, 11.77, 19.91], [-4.64, 9.26, 20.45], [-5.14, 6.42, 20.76], [0.33, 3.9, 21.29], [-3.61, 9.24, 21.93], [-2.87, 7.47, 21.92], [1.31, 5.64, 21.93], [-4.53, 11.04, 22.71], [-4.94, 8.45, 23.29], [0.29, 5.78, 23.42], [-0.25, 3.24, 23.85], [-6.11, 8.69, 24.66], [-6.53, 6.89, 25.42], [-1.15, 4.97, 24.55], [-5.0, 10.24, 25.39], [0.05, 5.8, 26.01], [-0.2, 0.32, 6.91], [-0.16, 7.81, 7.86], [1.3, 6.46, 8.31], [-4.03, 4.54, 8.06], [-1.21, 9.13, 8.65], [-2.79, 8.3, 9.21], [-4.56, 12.18, 9.62], [-2.74, 3.0, 10.15], [0.32, 6.79, 10.56], [-6.05, 5.74, 11.18], [-2.93, 10.35, 11.15], [-1.18, 2.14, 11.24], [-2.08, 7.55, 11.87], [-2.71, 5.05, 12.38], [-2.16, 2.17, 12.74], [-5.22, 6.04, 13.25], [-3.69, 5.02, 13.9], [-1.95, 9.63, 13.9], [-1.26, 7.84, 13.91], [-0.35, 0.44, 14.55], [-2.16, 4.31, 15.06], [-0.28, 7.83, 15.42], [-4.52, 5.32, 15.93], [-3.61, 10.69, 16.58], [-2.92, 8.91, 16.58], [1.26, 7.12, 16.58], [-6.95, 6.1, 17.23], [-2.71, 3.59, 17.74], [0.28, 7.11, 18.09], [-5.22, 4.6, 18.6], [-3.69, 3.58, 19.25], [-1.95, 8.19, 19.26], [-1.26, 6.4, 19.26], [-2.79, 5.38, 19.91], [-2.19, 2.87, 20.44], [-0.26, 6.41, 20.75], [-2.11, 10.29, 21.27], [-1.19, 2.8, 21.94], [-0.41, 1.06, 21.95], [-3.6, 5.69, 21.91], [-2.14, 4.66, 22.68], [-0.1, 8.49, 23.22], [-4.61, 5.78, 23.42], [-2.69, 9.6, 23.81], [-1.32, 8.56, 24.63], [-2.08, 6.78, 24.86], [-3.34, 11.26, 24.76], [-2.46, 3.59, 25.49], [-4.14, 5.44, 25.92], [-0.01, 7.51, 36.28], [-0.62, 5.91, 34.11], [-0.01, 7.51, 31.77], [-0.63, 5.92, 29.5], [0.01, 7.41, 27.28], [1.51, 5.12, 36.28], [0.9, 3.52, 34.11], [1.51, 5.12, 31.77], [0.9, 3.51, 29.5], [1.54, 4.95, 27.16], [-4.27, 9.11, 36.28], [-4.88, 7.51, 34.11], [-4.27, 9.11, 31.77], [-4.84, 7.52, 29.47], [-4.18, 9.13, 27.11], [-2.75, 6.71, 36.28], [-3.36, 5.12, 34.11], [-2.75, 6.71, 31.77], [-3.35, 5.13, 29.46], [-2.8, 6.73, 26.92], [-1.23, 4.32, 36.28], [-1.84, 2.72, 34.11], [-1.23, 4.32, 31.77], [-1.87, 2.73, 29.46], [-1.18, 4.2, 27.15], [0.29, 1.92, 36.28], [-0.32, 0.33, 34.11], [0.29, 1.92, 31.77], [-0.33, 0.29, 29.5], [0.25, 1.85, 27.34], [-5.49, 5.91, 36.28], [-3.66, 10.7, 34.11], [-5.49, 5.92, 31.77], [-3.65, 10.67, 29.49], [-5.56, 5.99, 27.3], [-3.96, 3.52, 36.28], [-2.14, 8.31, 34.11], [-3.97, 3.52, 31.77], [-2.15, 8.3, 29.42], [-3.95, 3.65, 27.1]], "largest_force_eV_per_A": 0.065}, "run_times": ["structure search with the learned potential PET-MAD and D3 (138 atoms): 434 s on 16 vCPUs (AMD EPYC).", "r²SCAN+rVV10 potentials and edges of a bulk crystal in our DFT code (14 atoms): 8 s on 16 vCPUs (Intel Xeon).", "HSE06 band edges of a bulk crystal in our DFT code (14 atoms): 19 s on 16 vCPUs (Intel Xeon).", "r²SCAN+rVV10 relaxation of a slab in our DFT code, 3 runs (40 to 138 atoms): 76 to 730 s each on 16 vCPUs (AMD EPYC, Intel Xeon).", "r²SCAN+rVV10 single point of a slab in our DFT code, 3 runs (40 to 138 atoms): 82 to 401 s each on 16 vCPUs (AMD EPYC, Intel Xeon)."]}